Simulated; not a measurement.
{"series": "Adsorption of HCOOH on fluorinated crystalline oxides", "what_changes": "the oxide", "about": "These values are gathered from the members' own records, and the series may have further members that aren't given here. A pair of members is compared in the methods that have both. The methods disagree on it if two put it in opposite orders, each by more than any stated margin, and it's otherwise too close to tell if one is within that margin. Signs are counted likewise. A percentage is null where the mean size is within the margin. Agreement between methods doesn't show that they're right.", "quantities": [{"quantity": "adsorption energy, in eV", "methods_and_checks": ["Plane-wave PAW DFT, with one adsorbate in a periodic slab's cell. A learned potential proposed the poses, r²SCAN+rVV10 relaxed the best, and the other functionals took its lowest structure, which they relaxed again on metals and left as it was elsewhere, so another form may be lower in them. Each value is for the lowest structure found in which the adsorbate stays whole, counted from the clean slab and the free adsorbate, and is negative for binding. A member that reacted in every start, or in effect in its lowest structure, is missing. Reactions weren't searched for and no barrier was calculated, so a member with no remark on a lower product may be only metastable too. Members can also differ in their cell, as each one's coverage shows, and unlike surfaces in their slab's thickness and in how fully they're ended."], "members": [{"member": "fluorinated α-Al₂O₃(0001), with 15.3 bridging F per nm²", "note": "0.7 per nm²; no bond to the surface; its class is unchecked against measurements", "r²SCAN+rVV10": -0.28, "rev-vdW-DF2": -0.21, "RPBE-D3": -0.24, "HSE06-D3": -0.26, "ωB97M-V": -0.27}, {"member": "α-cristobalite SiO₂(101) with 4.9 F per nm²", "note": "0.6 per nm²; hydrogen-bonded; its class is unchecked against measurements", "r²SCAN+rVV10": -0.47, "rev-vdW-DF2": -0.37, "RPBE-D3": -0.33, "HSE06-D3": -0.41, "ωB97M-V": -0.46}, {"member": "fluorinated anatase TiO₂(101), with 5.2 terminal F and 5.2 bridging F per nm²", "note": "0.9 per nm²; O bonded to the surface's Ti at 2.19 Å, hydrogen-bonded; its class is unchecked against measurements", "r²SCAN+rVV10": -0.56, "rev-vdW-DF2": -0.37, "RPBE-D3": -0.13, "HSE06-D3": -0.4, "ωB97M-V": -0.49}, {"member": "fluorinated wurtzite ZnO(10-10), with 11.9 F per nm²", "note": "0.7 per nm²; O bonded to the surface's Zn at 2.11 Å, hydrogen-bonded; counted from a metastable form of the clean slab; the search also met a lower product of a reaction, at -1.39 eV in r²SCAN+rVV10; its class is unchecked against measurements", "r²SCAN+rVV10": -1.21, "rev-vdW-DF2": -0.94, "RPBE-D3": -0.75, "HSE06-D3": -1.03, "ωB97M-V": -1.14}, {"member": "fluorinated β-Ga₂O₃(010), with 2.9 terminal F and 8.7 bridging F per nm²", "note": "0.7 per nm²; O bonded to the surface's Ga at 2.00 Å, hydrogen-bonded; counted from a metastable form of the clean slab; its class is unchecked against measurements", "r²SCAN+rVV10": -1.68, "rev-vdW-DF2": -1.43, "RPBE-D3": -1.17, "HSE06-D3": -1.51, "ωB97M-V": -1.64}, {"member": "fluorinated bixbyite Y₂O₃(111), with 3.1 bridging F per nm²", "note": "0.5 per nm²; O bonded to the surface's Y at 2.24 Å; the search also met a lower product of a reaction, at -2.69 eV in r²SCAN+rVV10; its class is unchecked against measurements", "r²SCAN+rVV10": -1.4, "rev-vdW-DF2": -1.12, "RPBE-D3": -0.76, "HSE06-D3": -1.42, "ωB97M-V": -1.41}, {"member": "fluorinated monoclinic ZrO₂(-111), with 18.0 F per nm²", "note": "0.8 per nm²; O bonded to the surface's Zr at 2.23 Å, hydrogen-bonded, with 1 Zr–F bond of the slab opened; counted from a metastable form of the clean slab; its class is unchecked against measurements", "r²SCAN+rVV10": -1.23, "rev-vdW-DF2": -1.03, "RPBE-D3": -0.72, "HSE06-D3": -1.23, "ωB97M-V": -1.24}, {"member": "fluorinated bixbyite In₂O₃(111), with 3.4 bridging F per nm²", "note": "0.6 per nm²; O bonded to the surface's In at 2.26 Å, hydrogen-bonded, with 1 In–F bond of the slab opened; the search also met a lower product of a reaction, at -1.96 eV in r²SCAN+rVV10; its class is unchecked against measurements", "r²SCAN+rVV10": -1.36, "rev-vdW-DF2": -1.15, "RPBE-D3": -0.99, "HSE06-D3": -1.33, "ωB97M-V": -1.29}, {"member": "fluorinated rutile SnO₂(110), with 4.7 terminal F and 4.7 bridging F per nm²", "note": "0.8 per nm²; O bonded to the surface's Sn at 2.25 Å, hydrogen-bonded; its class is unchecked against measurements", "r²SCAN+rVV10": -0.74, "rev-vdW-DF2": -0.54, "RPBE-D3": -0.25, "HSE06-D3": -0.6, "ωB97M-V": -0.68}, {"member": "fluorinated monoclinic HfO₂(-111), with 18.3 F per nm²", "note": "0.8 per nm²; O bonded to the surface's Hf at 2.20 Å, hydrogen-bonded, with 1 Hf–F bond of the slab opened; counted from a metastable form of the clean slab; its class is unchecked against measurements", "r²SCAN+rVV10": -1.29, "rev-vdW-DF2": -1.04, "RPBE-D3": -0.73, "HSE06-D3": -1.26, "ωB97M-V": -1.28}], "agreement": {"margin": 0.05, "all methods": {"on_each_member's_sign": {"agree": 10, "disagree": 0}, "on_each_pair's_order": {"agree": 32, "disagree": 4, "too_close_to_tell": 9}}, "rev-vdW-DF2 against r²SCAN+rVV10": {"on_each_member's_sign": {"agree": 10, "disagree": 0}, "on_each_pair's_order": {"agree": 41, "disagree": 0, "too_close_to_tell": 4}, "mean_difference": 0.202, "mean_absolute_difference_as_percent_of_the_mean_size": 19.8, "mean_absolute_difference_in_changes_between_members_as_percent_of_their_mean_size": 14.3}, "RPBE-D3 against r²SCAN+rVV10": {"on_each_member's_sign": {"agree": 10, "disagree": 0}, "on_each_pair's_order": {"agree": 34, "disagree": 3, "too_close_to_tell": 8}, "mean_difference": 0.415, "mean_absolute_difference_as_percent_of_the_mean_size": 40.6, "mean_absolute_difference_in_changes_between_members_as_percent_of_their_mean_size": 37.6}, "HSE06-D3 against r²SCAN+rVV10": {"on_each_member's_sign": {"agree": 10, "disagree": 0}, "on_each_pair's_order": {"agree": 41, "disagree": 0, "too_close_to_tell": 4}, "mean_difference": 0.077, "mean_absolute_difference_as_percent_of_the_mean_size": 7.9, "mean_absolute_difference_in_changes_between_members_as_percent_of_their_mean_size": 16.3}, "ωB97M-V against r²SCAN+rVV10": {"on_each_member's_sign": {"agree": 10, "disagree": 0}, "on_each_pair's_order": {"agree": 39, "disagree": 0, "too_close_to_tell": 6}, "mean_difference": 0.032, "mean_absolute_difference_as_percent_of_the_mean_size": 3.5, "mean_absolute_difference_in_changes_between_members_as_percent_of_their_mean_size": 7.1}}}]}